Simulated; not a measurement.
{"material": "P4/nmm BaHfN₂(001) on I4/m Ba₂CaWO₆(001)", "family": "junctions of semiconductors and insulators", "design": {"substrate": "Ba2CaWO6", "film": "BaHfN2", "fit": 1}, "method": "One abrupt interface between two stoichiometric slabs in vacuum, at 0 K, with the film strained to the substrate. Indices are on the axes of each space group's standard setting. Each crystal was relaxed beforehand in r²SCAN+rVV10 in VASP. The learned potential PET-MAD ranked its faces and endings, and with D3 chose the arrangement, and but for magnetic metals and some other magnets set the film's thinning and inner displacements and each slab's far face, which DFT holds as they are. r²SCAN+rVV10 in our DFT code (PAW, 480 eV, dipole correction) relaxed up to 6 Å on each side of the interface, and the same atoms of each slab alone, for up to three pairs of endings. The values are those of the pair with the highest work of separation less the cost of its two cuts, which is the potential's less what the bare slabs gain in DFT. Band edges are those of the unstrained bulk crystals in HSE06, plus any spin–orbit shift from r²SCAN in VASP, lined up by the atoms' potentials in each slab's middle, and followed to the interface along any field there.", "check_against_measurements": {"summary": "The valence offsets were compared with published measurements on 103 pairs, whatever face was measured, and the conduction offsets on 40, many of them derived from measured gaps. They were 0.91 and 0.93 eV off (root mean square). Half of the valence offsets were within 0.38 eV, but 19 missed by over 1 eV, and the worst by 3.9 eV. Sorted afterwards, those with a face that is said to be made neutral by a partly filled plane, or with a warning of a field, did no better than predicting no change, and those with a gap of over 6 eV were about 1.2 eV off. The work and the dipole are unchecked. About a fifth of the library was added after this comparison: most of its magnets, ordered alloys and semimetals, every crystal of over 24 atoms, and those with Pr, Nd or a noble gas.", "properties": {"valence offset": {"bar": "missed, with a mean error in a change of 0.92 eV, against a bar of 0.35 and 1.76 for predicting no change", "least_change_taken_as_resolved": "0.95 eV"}, "conduction offset": {"bar": "missed, with a mean error in a change of 0.70 eV, against a bar of 0.35 and 1.42 for predicting no change", "least_change_taken_as_resolved": "0.95 eV"}}}, "known_limit": "Our DFT code often warns that a k-mesh, which is shifted off Γ, lacks the crystal's symmetry. For 107 bulk crystals with that warning, the HSE06 gaps were within 0.1 eV of VASP's. Its effect on the slabs is untested.", "warnings": ["Nothing tests how far the two crystals would react in time, or whether this interface could be grown. Other faces, endings or oxygen contents can give very different values."], "substrate": {"formula": "Ba2CaWO6", "space_group": "I4/m", "lattice_lengths_A": [5.925, 5.925, 8.382], "face": "(001)", "cells_in_the_ending": 1, "outer_planes_before_relaxing": "CaWO₄, Ba₂O at 2.0 Å, O at 2.3 Å", "on_the_relaxed_bare_face": "each element's outermost atom lies at a depth of 0.0 Å for Ca, 0.2 Å for O, 0.4 Å for W and 2.2 Å for Ba", "hse06_gap_eV": 4.25, "r2scan_rvv10_gap_without_spin_orbit_coupling_eV": 3.27, "spin_orbit_coupling_included": true, "bare_ionisation_energy_eV": 6.34, "bare_electron_affinity_eV": 2.09}, "film": {"formula": "BaHfN2", "space_group": "P4/nmm", "lattice_lengths_A": [4.123, 4.123, 8.356], "face": "(001)", "cells_in_the_ending": 1, "outer_planes_before_relaxing": "BaN, Hf at 2.2 Å, N₂ at 2.9 Å", "on_the_relaxed_bare_face": "each element's outermost atom lies at a depth of 0.0 Å for Ba, 0.3 Å for N and 2.2 Å for Hf", "note": "The lattice lengths are the unstrained crystal's, and the bare levels the strained film's.", "hse06_gap_eV": 2.14, "r2scan_rvv10_gap_without_spin_orbit_coupling_eV": 1.6, "spin_orbit_coupling_included": true, "bare_ionisation_energy_eV": 2.74, "bare_electron_affinity_eV": 0.6}, "fit": "2 cells of BaHfN₂(001) on 1 of Ba₂CaWO₆(001), with [1-10] along [100], in 35.1 Å² and 98 atoms; the film is strained by +1.6% and +1.6% in the plane and −1.4% along its normal", "values": {"valence_offset_eV": 1.71, "conduction_offset_eV": -0.39, "work_of_separation_J_per_m2": 2.54, "shortest_distance_across_A": 2.04, "interface_dipole_eV": -1.89, "alignment": "straddling (type I), with the lower conduction edge in BaHfN₂ and the higher valence edge in BaHfN₂"}, "standard_errors": {}, "definitions": {"valence_offset_eV": "The film's valence edge less the substrate's.", "conduction_offset_eV": "The film's conduction edge less the substrate's.", "work_of_separation_J_per_m2": "The energy to part the interface into two relaxed slabs, with the film still strained.", "shortest_distance_across_A": "The shortest distance between an atom of the substrate and one of the film.", "interface_dipole_eV": "How far joining raises the film's levels against the substrate's, from where a common vacuum level puts them."}, "search": ["the learned potential PET-MAD, with D3's dispersion, relaxed 32 placings of 2 pairs of endings, and has a work of separation of 2.51 J/m² for this one", "Ba₂CaWO₆ ends, before relaxing and in one cell of its face, in CaWO₄, Ba₂O at 2.0 Å, O at 2.3 Å", "BaHfN₂ ends, before relaxing and in one cell of its face, in BaN, Hf at 2.2 Å, N₂ at 2.9 Å"], "other_endings": ["in the same DFT with Ba₂CaWO₆ ending in Ba₂O, O at 0.3 Å, CaWO₄ at 2.3 Å, which ranks 1.07 J/m² behind: valence offset +2.41 eV, conduction offset +0.31 eV, dipole −0.11 eV and work of separation 1.47 J/m², with a bare ionisation energy of 5.26 eV for Ba₂CaWO₆ and Ba–O nearest across (its joined cell's furthest atom, of O, moved 0.21 Å)"], "bonding": "shortest distance across 2.04 Å (N–W, the film's atom first); contacts within 1.17 times their covalent radii and 0.7 Å of both atoms' shortest: N–W 2.8 per nm² at 2.04 Å, N–Ca 2.8 per nm² at 2.32 Å, Ba–O 22.8 per nm² at 2.79–2.86 Å", "structure": {"cell_A": [[5.925, 0.0, 0.0], [0.0, 5.925, 0.0], [0.0, 0.0, 57.6]], "symbols": "O Ba Ba O Ca W O O O O O Ba Ba O Ca W O O O O O Ba Ba O Ca W O O O O O Ba Ba O Ca W O O O O O Ba Ba O Ca W O O O O Ba N Hf N N Hf N Ba Ba N Hf N N Hf N Ba Ba N Hf N N Hf N Ba Ba N Hf N N Hf N Ba Ba N Hf N N Hf N Ba Ba N Hf N N Hf N Ba", "substrate_atoms": 50, "positions_from_the_learned_potential_A": [[0.26, 5.59, 7.14], [2.76, 5.88, 7.44], [5.88, 3.11, 7.43], [2.94, 3.07, 7.49], [5.88, 0.01, 9.37], [2.94, 2.95, 9.4], [4.49, 4.11, 9.47], [1.4, 1.8, 9.36], [1.78, 4.49, 9.52], [4.09, 1.41, 9.34], [2.96, 2.87, 11.34], [0.01, 2.97, 11.55], [2.97, 0.01, 11.56], [5.92, 0.01, 11.7], [2.96, 2.96, 13.62], [0.0, 0.0, 13.62], [1.4, 1.32, 13.62], [4.53, 4.61, 13.62], [4.61, 1.4, 13.62], [1.32, 4.53, 13.62], [0.0, 0.0, 15.54], [2.96, 0.0, 15.71], [0.0, 2.96, 15.71], [2.96, 2.96, 15.89], [0.0, 0.0, 17.81], [2.96, 2.96, 17.81], [4.36, 4.28, 17.81], [1.57, 1.64, 17.81], [1.64, 4.36, 17.81], [4.28, 1.57, 17.81], [2.96, 2.96, 19.73], [0.0, 2.96, 19.9], [2.96, 0.0, 19.9], [0.0, 0.0, 20.08], [2.96, 2.96, 22.0], [5.92, 0.0, 21.99], [1.42, 1.29, 22.01], [4.5, 4.63, 22.01], [4.63, 1.42, 22.01], [1.29, 4.5, 22.01], [5.92, 0.0, 23.92], [2.96, 5.92, 24.04], [5.92, 2.96, 24.05], [2.97, 2.95, 24.29], [0.0, 5.92, 26.19], [2.96, 2.96, 26.23], [4.35, 4.28, 26.2], [1.58, 1.64, 26.19], [1.64, 4.35, 26.19], [4.28, 1.57, 26.2], [2.97, 2.96, 50.46], [0.0, 2.95, 50.16], [0.0, 2.96, 48.21], [1.48, 4.44, 47.52], [1.48, 1.47, 47.52], [2.96, 2.96, 46.83], [2.96, 2.96, 44.86], [0.0, 2.96, 44.67], [2.96, 2.96, 42.15], [0.0, 2.96, 41.95], [5.92, 2.96, 39.98], [1.48, 4.44, 39.29], [1.48, 1.48, 39.29], [2.96, 2.96, 38.6], [2.96, 2.96, 36.62], [0.0, 2.96, 36.43], [2.96, 2.96, 33.91], [0.0, 2.96, 33.72], [0.0, 2.96, 31.74], [1.5, 4.42, 31.07], [1.5, 1.5, 31.07], [2.96, 2.96, 30.34], [2.96, 2.96, 28.32], [0.0, 2.96, 28.08], [0.01, 5.92, 50.46], [2.96, 5.91, 50.16], [2.96, 5.92, 48.21], [4.45, 1.47, 47.52], [4.44, 4.44, 47.52], [0.0, 5.92, 46.83], [5.92, 5.92, 44.86], [2.96, 5.92, 44.67], [0.0, 5.92, 42.15], [2.96, 5.92, 41.95], [2.96, 5.92, 39.98], [4.44, 1.48, 39.29], [4.44, 4.44, 39.29], [5.92, 5.92, 38.6], [5.92, 5.92, 36.62], [2.96, 5.92, 36.43], [0.0, 5.92, 33.91], [2.96, 5.92, 33.72], [2.96, 5.92, 31.74], [4.42, 1.5, 31.07], [4.42, 4.42, 31.07], [0.0, 5.92, 30.42], [0.0, 5.92, 28.53], [2.97, 5.92, 28.08]], "relaxed_positions_A": [[0.26, 5.59, 7.14], [2.76, 5.88, 7.44], [5.88, 3.11, 7.43], [2.94, 3.07, 7.49], [5.88, 0.01, 9.37], [2.94, 2.95, 9.4], [4.49, 4.11, 9.47], [1.4, 1.8, 9.36], [1.78, 4.49, 9.52], [4.09, 1.41, 9.34], [2.96, 2.87, 11.34], [0.01, 2.97, 11.55], [2.97, 0.01, 11.56], [5.92, 0.01, 11.7], [2.96, 2.96, 13.62], [0.0, 0.0, 13.62], [1.4, 1.32, 13.62], [4.53, 4.61, 13.62], [4.61, 1.4, 13.62], [1.32, 4.53, 13.62], [0.0, 0.0, 15.54], [2.96, 0.0, 15.71], [0.0, 2.96, 15.71], [2.96, 2.96, 15.89], [0.0, 0.0, 17.81], [2.96, 2.96, 17.81], [4.36, 4.28, 17.81], [1.57, 1.64, 17.81], [1.64, 4.36, 17.81], [4.28, 1.57, 17.81], [2.96, 2.96, 19.73], [0.0, 2.96, 19.9], [2.96, 0.0, 19.9], [0.0, 0.0, 20.08], [2.96, 2.96, 22.02], [5.92, 0.0, 21.99], [1.45, 1.27, 22.0], [4.48, 4.66, 22.0], [4.66, 1.45, 21.99], [1.27, 4.48, 22.0], [5.92, 0.0, 23.91], [2.96, 5.92, 24.07], [5.92, 2.96, 24.07], [2.97, 2.96, 24.29], [0.0, 5.92, 26.2], [2.96, 2.96, 26.25], [4.35, 4.28, 26.18], [1.58, 1.64, 26.18], [1.64, 4.35, 26.18], [4.29, 1.57, 26.19], [2.97, 2.96, 50.46], [0.0, 2.95, 50.17], [0.0, 2.96, 48.21], [1.48, 4.44, 47.52], [1.48, 1.48, 47.52], [2.96, 2.96, 46.83], [2.96, 2.96, 44.87], [0.0, 2.96, 44.67], [2.96, 2.96, 42.15], [0.0, 2.96, 41.96], [5.92, 2.96, 39.98], [1.48, 4.44, 39.29], [1.48, 1.48, 39.29], [2.96, 2.96, 38.6], [2.96, 2.96, 36.63], [0.0, 2.96, 36.43], [2.96, 2.96, 33.92], [0.0, 2.96, 33.72], [0.0, 2.96, 31.75], [1.5, 4.42, 31.07], [1.5, 1.5, 31.07], [2.96, 2.96, 30.34], [2.96, 2.96, 28.29], [0.0, 2.96, 28.07], [0.01, 5.92, 50.46], [2.96, 5.91, 50.17], [2.96, 5.92, 48.21], [4.45, 1.48, 47.52], [4.44, 4.44, 47.52], [0.0, 5.92, 46.83], [5.92, 5.92, 44.87], [2.96, 5.92, 44.67], [0.0, 5.92, 42.15], [2.96, 5.92, 41.96], [2.96, 5.92, 39.98], [4.44, 1.48, 39.29], [4.44, 4.44, 39.29], [5.92, 5.92, 38.6], [5.92, 5.92, 36.63], [2.96, 5.92, 36.43], [0.0, 5.92, 33.92], [2.96, 5.92, 33.72], [2.96, 5.92, 31.75], [4.42, 1.5, 31.07], [4.42, 4.42, 31.07], [0.0, 5.92, 30.42], [0.0, 5.92, 28.52], [2.96, 5.92, 28.07]], "largest_force_eV_per_A": 0.04}, "run_times": ["structure search with the learned potential PET-MAD and D3 (98 atoms): 203 s on 16 vCPUs (AMD EPYC).", "r²SCAN+rVV10 potentials and edges of a bulk crystal in our DFT code, 2 runs (8 to 10 atoms): 6 to 16 s each on 16 vCPUs (AMD EPYC, Intel Xeon).", "HSE06 band edges of a bulk crystal in our DFT code, 2 runs (8 to 10 atoms): 8 to 11 s each on 16 vCPUs (AMD EPYC, Intel Xeon).", "r²SCAN+rVV10 relaxation of a slab in our DFT code, 5 runs (48 to 98 atoms): 56 to 612 s each on 16 vCPUs (AMD EPYC, Intel Xeon).", "r²SCAN+rVV10 single point of a slab in our DFT code, 5 runs (48 to 98 atoms): 35 to 202 s each on 16 vCPUs (AMD EPYC, Intel Xeon)."]}